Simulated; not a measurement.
{"material": "I4₁/amd ThCl₄(101) on R-3m CuAlO₂(01-12)", "family": "junctions of semiconductors and insulators", "design": {"substrate": "CuAlO2", "film": "ThCl4", "fit": 1}, "method": "One abrupt interface between two stoichiometric slabs in vacuum, at 0 K, with the film strained to the substrate. Indices are on the axes of each space group's standard setting. Each crystal was relaxed beforehand in r²SCAN+rVV10 in VASP. The learned potential PET-MAD ranked its faces and endings, and with D3 chose the arrangement, and but for magnetic metals and some other magnets set the film's thinning and inner displacements and each slab's far face, which DFT holds as they are. r²SCAN+rVV10 in our DFT code (PAW, 480 eV, dipole correction) relaxed up to 6 Å on each side of the interface, and the same atoms of each slab alone, for up to three pairs of endings. The values are those of the pair with the highest work of separation less the cost of its two cuts, which is the potential's less what the bare slabs gain in DFT. Band edges are those of the unstrained bulk crystals in HSE06, plus any spin–orbit shift from r²SCAN in VASP, lined up by the atoms' potentials in each slab's middle, and followed to the interface along any field there.", "check_against_measurements": {"summary": "The valence offsets were compared with published measurements on 103 pairs, whatever face was measured, and the conduction offsets on 40, many of them derived from measured gaps. They were 0.91 and 0.93 eV off (root mean square). Half of the valence offsets were within 0.38 eV, but 19 missed by over 1 eV, and the worst by 3.9 eV. Sorted afterwards, those with a face that is said to be made neutral by a partly filled plane, or with a warning of a field, did no better than predicting no change, and those with a gap of over 6 eV were about 1.2 eV off. The work and the dipole are unchecked. About a fifth of the library was added after this comparison: most of its magnets, ordered alloys and semimetals, every crystal of over 24 atoms, and those with Pr, Nd or a noble gas.", "properties": {"valence offset": {"bar": "missed, with a mean error in a change of 0.92 eV, against a bar of 0.35 and 1.76 for predicting no change", "least_change_taken_as_resolved": "0.95 eV"}, "conduction offset": {"bar": "missed, with a mean error in a change of 0.70 eV, against a bar of 0.35 and 1.42 for predicting no change", "least_change_taken_as_resolved": "0.95 eV"}}}, "known_limit": "Our DFT code often warns that a k-mesh, which is shifted off Γ, lacks the crystal's symmetry. For 107 bulk crystals with that warning, the HSE06 gaps were within 0.1 eV of VASP's. Its effect on the slabs is untested.", "warnings": ["Nothing tests how far the two crystals would react in time, or whether this interface could be grown. Other faces, endings or oxygen contents can give very different values."], "substrate": {"formula": "CuAlO2", "space_group": "R-3m", "lattice_lengths_A": [2.834, 2.834, 16.945], "face": "(01-12)", "cells_in_the_ending": 1, "outer_planes_before_relaxing": "O, CuAl at 0.5 Å, O at 1.0 Å, O at 2.4 Å", "on_the_relaxed_bare_face": "each element's outermost atom lies at a depth of 0.0 Å for O, 0.5 Å for Cu and 0.6 Å for Al", "hse06_gap_eV": 3.5, "r2scan_rvv10_gap_without_spin_orbit_coupling_eV": 2.24, "spin_orbit_coupling_included": true, "bare_ionisation_energy_eV": 5.93, "bare_electron_affinity_eV": 2.43}, "film": {"formula": "ThCl4", "space_group": "I4_1/amd", "lattice_lengths_A": [8.504, 8.504, 7.486], "face": "(101)", "cells_in_the_ending": 1, "outer_planes_before_relaxing": "Cl, Cl at 0.5 Å, Cl₂ at 0.9 Å, Th at 1.3 Å", "on_the_relaxed_bare_face": "each element's outermost atom lies at a depth of 0.0 Å for Cl and 1.9 Å for Th", "note": "The lattice lengths are the unstrained crystal's, and the bare levels the strained film's.", "hse06_gap_eV": 5.08, "r2scan_rvv10_gap_without_spin_orbit_coupling_eV": 4.2, "spin_orbit_coupling_included": true, "bare_ionisation_energy_eV": 8.62, "bare_electron_affinity_eV": 3.55}, "fit": "2 cells of ThCl₄(101) on 6 of CuAlO₂(01-12), with [010] along [2-1-10], in 100.0 Å² and 272 atoms; the film is strained by +3.8% and +0.0% in the plane and −1.6% along its normal", "values": {"valence_offset_eV": -1.57, "conduction_offset_eV": 0.01, "work_of_separation_J_per_m2": 0.6, "shortest_distance_across_A": 2.41, "interface_dipole_eV": 1.13, "alignment": "between types I and II, as the two conduction edges are nearly level"}, "standard_errors": {}, "definitions": {"valence_offset_eV": "The film's valence edge less the substrate's.", "conduction_offset_eV": "The film's conduction edge less the substrate's.", "work_of_separation_J_per_m2": "The energy to part the interface into two relaxed slabs, with the film still strained.", "shortest_distance_across_A": "The shortest distance between an atom of the substrate and one of the film.", "interface_dipole_eV": "How far joining raises the film's levels against the substrate's, from where a common vacuum level puts them."}, "search": ["the learned potential PET-MAD, with D3's dispersion, relaxed 32 placings, and has a work of separation of 0.60 J/m² for this one", "CuAlO₂ ends, before relaxing and in one cell of its face, in O, CuAl at 0.5 Å, O at 1.0 Å, O at 2.4 Å", "ThCl₄ ends, before relaxing and in one cell of its face, in Cl, Cl at 0.5 Å, Cl₂ at 0.9 Å, Th at 1.3 Å"], "other_endings": [], "bonding": "shortest distance across 2.41 Å (Cl–Al, the film's atom first); contacts within 1.17 times their covalent radii and 0.7 Å of both atoms' shortest: Cl–Al 2.0 per nm² at 2.41 Å, Th–O 2.0 per nm² at 2.48 Å", "structure": {"cell_A": [[8.503, 0.0, 0.0], [0.0, 11.761, 0.0], [0.0, 0.0, 53.76]], "symbols": "O Cu Al O O Cu Al O O Cu Al O O Cu Al O O Cu Al O O Cu Al O O Cu Al O O Cu Al O O Cu Al O O Cu Al O O Cu Al O O Cu Al O O Cu Al O O Cu Al O O Cu Al O O Cu Al O O Cu Al O O Cu Al O O Cu Al O O Cu Al O O Cu Al O O Cu Al O O Cu Al O O Cu Al O O Cu Al O O Cu Al O O Cu Al O O Cu Al O O Cu Al O O Cu Al O O Cu Al O O Cu Al O O Cu Al O O Cu Al O O Cu Al O O Cu Al O O Cu Al O O Cu Al O O Cu Al O O Cu Al O O Cu Al O O Cu Al O O Cu Al O O Cu Al O O Cu Al O O Cu Al O O Cu Al O O Cu Al O Cl Cl Cl Cl Th Th Cl Cl Cl Cl Cl Cl Cl Cl Th Th Cl Cl Cl Cl Cl Cl Cl Cl Th Th Cl Cl Cl Cl Cl Cl Cl Cl Th Th Cl Cl Cl Cl Cl Cl Cl Cl Th Th Cl Cl Cl Cl Cl Cl Cl Cl Th Th Cl Cl Cl Cl Cl Cl Cl Cl Th Th Cl Cl Cl Cl Cl Cl Cl Cl Th Th Cl Cl Cl Cl", "substrate_atoms": 192, "positions_from_the_learned_potential_A": [[1.42, 2.82, 6.93], [1.42, 1.03, 7.42], [8.5, 3.79, 7.49], [1.42, 5.09, 7.84], [8.5, 3.54, 9.33], [0.0, 1.75, 9.8], [1.42, 4.71, 9.77], [8.5, 5.85, 10.28], [1.42, 4.25, 11.62], [1.42, 2.47, 12.13], [0.0, 5.41, 12.13], [1.42, 0.68, 12.65], [0.0, 4.94, 13.97], [0.0, 3.15, 14.49], [1.42, 0.21, 14.49], [0.0, 1.36, 15.01], [1.42, 5.62, 16.33], [1.42, 3.83, 16.85], [0.0, 0.89, 16.85], [1.42, 2.04, 17.37], [0.0, 0.42, 18.69], [0.0, 4.51, 19.21], [1.42, 1.57, 19.21], [0.0, 2.73, 19.71], [1.41, 1.11, 21.05], [1.42, 5.22, 21.57], [0.01, 2.28, 21.56], [1.42, 3.42, 22.04], [8.47, 1.85, 23.42], [8.46, 0.04, 23.89], [1.42, 3.09, 23.91], [8.5, 4.14, 24.35], [1.42, 8.7, 6.93], [1.42, 6.91, 7.42], [8.5, 9.67, 7.49], [1.42, 10.97, 7.84], [8.5, 9.42, 9.33], [0.0, 7.63, 9.8], [1.42, 10.59, 9.77], [8.5, 11.73, 10.28], [1.42, 10.14, 11.62], [1.42, 8.35, 12.13], [0.0, 11.29, 12.13], [1.42, 6.56, 12.65], [0.0, 10.82, 13.97], [0.0, 9.03, 14.49], [1.42, 6.09, 14.49], [0.0, 7.24, 15.01], [1.42, 11.5, 16.33], [1.42, 9.71, 16.85], [0.0, 6.77, 16.85], [1.42, 7.92, 17.37], [0.0, 6.3, 18.69], [0.0, 10.4, 19.21], [1.42, 7.45, 19.21], [0.0, 8.61, 19.71], [1.41, 7.0, 21.06], [1.42, 11.09, 21.58], [0.0, 8.16, 21.56], [1.4, 9.3, 22.08], [8.45, 7.77, 23.46], [8.48, 5.93, 23.9], [1.43, 8.89, 23.94], [0.0, 10.04, 24.59], [4.25, 2.82, 6.93], [4.25, 1.03, 7.42], [2.83, 3.79, 7.49], [4.25, 5.09, 7.84], [2.83, 3.54, 9.33], [2.84, 1.75, 9.8], [4.25, 4.71, 9.77], [2.83, 5.85, 10.28], [4.25, 4.25, 11.62], [4.25, 2.47, 12.13], [2.83, 5.41, 12.13], [4.25, 0.68, 12.65], [2.83, 4.94, 13.97], [2.83, 3.15, 14.49], [4.25, 0.21, 14.49], [2.83, 1.36, 15.01], [4.25, 5.62, 16.33], [4.25, 3.83, 16.85], [2.83, 0.89, 16.85], [4.25, 2.04, 17.37], [2.83, 0.42, 18.69], [2.83, 4.51, 19.21], [4.25, 1.57, 19.21], [2.84, 2.73, 19.72], [4.26, 1.12, 21.06], [4.25, 5.21, 21.58], [2.83, 2.26, 21.58], [4.27, 3.42, 22.08], [2.82, 1.81, 23.45], [2.82, 11.75, 23.87], [4.24, 3.01, 23.94], [2.87, 4.1, 24.37], [4.25, 8.7, 6.93], [4.25, 6.91, 7.42], [2.83, 9.67, 7.49], [4.25, 10.97, 7.84], [2.83, 9.42, 9.33], [2.84, 7.63, 9.8], [4.25, 10.59, 9.77], [2.83, 11.73, 10.28], [4.25, 10.14, 11.62], [4.25, 8.35, 12.13], [2.83, 11.29, 12.13], [4.25, 6.56, 12.65], [2.83, 10.82, 13.97], [2.83, 9.03, 14.49], [4.25, 6.09, 14.49], [2.83, 7.24, 15.01], [4.25, 11.5, 16.33], [4.25, 9.71, 16.85], [2.83, 6.77, 16.85], [4.25, 7.92, 17.37], [2.83, 6.3, 18.69], [2.83, 10.4, 19.21], [4.25, 7.45, 19.21], [2.83, 8.61, 19.72], [4.25, 6.99, 21.05], [4.25, 11.1, 21.57], [2.83, 8.15, 21.58], [4.25, 9.3, 22.04], [2.85, 7.69, 23.45], [2.85, 5.87, 23.87], [4.25, 8.97, 23.91], [2.8, 9.98, 24.39], [7.08, 2.82, 6.93], [7.09, 1.03, 7.42], [5.67, 3.79, 7.49], [7.08, 5.09, 7.84], [5.67, 3.54, 9.33], [5.67, 1.75, 9.8], [7.08, 4.71, 9.77], [5.67, 5.85, 10.28], [7.09, 4.25, 11.62], [7.09, 2.47, 12.13], [5.67, 5.41, 12.13], [7.09, 0.68, 12.65], [5.67, 4.94, 13.97], [5.67, 3.15, 14.49], [7.09, 0.21, 14.49], [5.67, 1.36, 15.01], [7.09, 5.62, 16.33], [7.09, 3.83, 16.85], [5.67, 0.89, 16.85], [7.09, 2.04, 17.37], [5.67, 0.42, 18.69], [5.67, 4.51, 19.21], [7.09, 1.57, 19.21], [5.67, 2.73, 19.71], [7.08, 1.14, 21.05], [7.09, 5.25, 21.54], [5.66, 2.28, 21.56], [7.07, 3.46, 22.01], [5.72, 1.9, 23.46], [5.7, 0.06, 23.9], [7.1, 3.16, 23.83], [5.67, 4.17, 24.6], [7.08, 8.7, 6.93], [7.09, 6.91, 7.42], [5.67, 9.67, 7.49], [7.08, 10.97, 7.84], [5.67, 9.42, 9.33], [5.67, 7.63, 9.8], [7.08, 10.59, 9.77], [5.67, 11.73, 10.28], [7.09, 10.14, 11.62], [7.09, 8.35, 12.13], [5.67, 11.29, 12.13], [7.09, 6.56, 12.65], [5.67, 10.82, 13.97], [5.67, 9.03, 14.49], [7.09, 6.09, 14.49], [5.67, 7.24, 15.01], [7.09, 11.5, 16.33], [7.09, 9.71, 16.85], [5.67, 6.77, 16.85], [7.09, 7.92, 17.37], [5.67, 6.3, 18.69], [5.67, 10.4, 19.21], [7.09, 7.45, 19.21], [5.67, 8.61, 19.71], [7.09, 7.02, 21.05], [7.08, 11.13, 21.54], [5.66, 8.16, 21.56], [7.1, 9.34, 22.01], [5.7, 7.74, 23.42], [5.72, 5.92, 23.89], [7.07, 9.04, 23.83], [5.67, 10.02, 24.35], [5.0, 7.2, 46.83], [5.02, 2.73, 45.97], [2.35, 5.08, 45.51], [7.69, 5.1, 45.53], [5.02, 5.49, 44.93], [5.02, 0.92, 43.81], [7.67, 1.34, 43.31], [2.37, 1.34, 43.31], [5.01, 3.7, 42.89], [4.98, 10.28, 42.45], [5.04, 1.33, 40.91], [5.0, 7.76, 40.37], [6.57, 4.38, 40.0], [3.41, 4.41, 40.03], [5.0, 10.65, 39.59], [5.0, 6.07, 38.23], [3.43, 0.57, 37.81], [6.59, 0.56, 37.79], [5.01, 8.96, 37.45], [4.95, 3.63, 36.91], [5.04, 6.46, 35.38], [5.0, 1.14, 34.84], [2.32, 3.63, 34.47], [7.66, 3.66, 34.5], [5.0, 4.02, 34.06], [5.0, 11.21, 32.7], [3.43, 5.7, 32.28], [6.59, 5.69, 32.26], [5.01, 2.34, 31.92], [4.95, 8.77, 31.38], [5.06, 11.67, 29.9], [4.98, 6.39, 29.12], [6.59, 2.85, 28.73], [3.43, 3.1, 29.13], [4.94, 9.29, 28.59], [5.0, 4.54, 27.06], [7.59, 5.35, 26.99], [2.32, 5.18, 27.02], [4.7, 7.72, 26.22], [4.44, 2.08, 26.14], [0.75, 1.32, 46.83], [0.77, 8.61, 45.97], [6.6, 10.96, 45.51], [3.43, 10.98, 45.53], [0.77, 11.37, 44.93], [0.77, 6.8, 43.81], [3.42, 7.22, 43.31], [6.62, 7.22, 43.31], [0.76, 9.58, 42.89], [0.72, 4.4, 42.45], [0.79, 7.21, 40.91], [0.74, 1.88, 40.37], [2.32, 10.26, 40.0], [7.66, 10.29, 40.03], [0.75, 4.77, 39.59], [0.75, 0.19, 38.23], [7.68, 6.45, 37.81], [2.34, 6.44, 37.79], [0.76, 3.08, 37.45], [0.7, 9.51, 36.91], [0.79, 0.58, 35.38], [0.74, 7.02, 34.84], [6.57, 9.51, 34.47], [3.41, 9.54, 34.5], [0.75, 9.9, 34.06], [0.75, 5.33, 32.7], [7.68, 11.58, 32.28], [2.34, 11.57, 32.26], [0.76, 8.22, 31.92], [0.7, 2.89, 31.38], [0.72, 5.79, 29.9], [0.75, 0.51, 29.11], [2.3, 8.98, 29.1], [7.64, 8.75, 28.73], [0.79, 3.41, 28.59], [0.73, 10.43, 27.04], [3.42, 11.06, 27.02], [6.65, 11.24, 26.97], [1.0, 1.85, 26.21], [1.24, 7.95, 26.13]], "relaxed_positions_A": [[1.42, 2.82, 6.93], [1.42, 1.03, 7.42], [8.5, 3.79, 7.49], [1.42, 5.09, 7.84], [8.5, 3.54, 9.33], [0.0, 1.75, 9.8], [1.42, 4.71, 9.77], [8.5, 5.85, 10.28], [1.42, 4.25, 11.62], [1.42, 2.47, 12.13], [0.0, 5.41, 12.13], [1.42, 0.68, 12.65], [0.0, 4.94, 13.97], [0.0, 3.15, 14.49], [1.42, 0.21, 14.49], [0.0, 1.36, 15.01], [1.42, 5.62, 16.33], [1.42, 3.83, 16.85], [0.0, 0.89, 16.85], [1.42, 2.04, 17.37], [0.0, 0.42, 18.69], [0.0, 4.51, 19.21], [1.42, 1.57, 19.21], [0.0, 2.73, 19.72], [1.42, 1.1, 21.05], [1.42, 5.2, 21.56], [0.01, 2.26, 21.56], [1.43, 3.41, 22.05], [8.48, 1.83, 23.42], [8.47, 0.0, 23.87], [1.43, 3.08, 23.9], [8.51, 4.12, 24.35], [1.42, 8.7, 6.93], [1.42, 6.91, 7.42], [8.5, 9.67, 7.49], [1.42, 10.97, 7.84], [8.5, 9.42, 9.33], [0.0, 7.63, 9.8], [1.42, 10.59, 9.77], [8.5, 11.73, 10.28], [1.42, 10.14, 11.62], [1.42, 8.35, 12.13], [0.0, 11.29, 12.13], [1.42, 6.56, 12.65], [0.0, 10.82, 13.97], [0.0, 9.03, 14.49], [1.42, 6.09, 14.49], [0.0, 7.24, 15.01], [1.42, 11.5, 16.33], [1.42, 9.71, 16.85], [0.0, 6.77, 16.85], [1.42, 7.92, 17.37], [0.0, 6.3, 18.69], [0.0, 10.4, 19.21], [1.42, 7.45, 19.21], [0.0, 8.61, 19.72], [1.41, 6.99, 21.06], [1.42, 11.08, 21.57], [-0.0, 8.15, 21.56], [1.4, 9.29, 22.09], [8.45, 7.75, 23.46], [8.47, 5.9, 23.88], [1.42, 8.85, 23.93], [-0.0, 10.01, 24.6], [4.25, 2.82, 6.93], [4.25, 1.03, 7.42], [2.83, 3.79, 7.49], [4.25, 5.09, 7.84], [2.83, 3.54, 9.33], [2.84, 1.75, 9.8], [4.25, 4.71, 9.77], [2.83, 5.85, 10.28], [4.25, 4.25, 11.62], [4.25, 2.47, 12.13], [2.83, 5.41, 12.13], [4.25, 0.68, 12.65], [2.83, 4.94, 13.97], [2.83, 3.15, 14.49], [4.25, 0.21, 14.49], [2.83, 1.36, 15.01], [4.25, 5.62, 16.33], [4.25, 3.83, 16.85], [2.83, 0.89, 16.85], [4.25, 2.04, 17.37], [2.83, 0.42, 18.69], [2.83, 4.51, 19.21], [4.25, 1.57, 19.21], [2.84, 2.73, 19.73], [4.26, 1.11, 21.06], [4.25, 5.2, 21.57], [2.84, 2.25, 21.58], [4.27, 3.41, 22.09], [2.82, 1.79, 23.45], [2.8, 11.72, 23.86], [4.25, 2.97, 23.93], [2.89, 4.08, 24.4], [4.25, 8.7, 6.93], [4.25, 6.91, 7.42], [2.83, 9.67, 7.49], [4.25, 10.97, 7.84], [2.83, 9.42, 9.33], [2.84, 7.63, 9.8], [4.25, 10.59, 9.77], [2.83, 11.73, 10.28], [4.25, 10.14, 11.62], [4.25, 8.35, 12.13], [2.83, 11.29, 12.13], [4.25, 6.56, 12.65], [2.83, 10.82, 13.97], [2.83, 9.03, 14.49], [4.25, 6.09, 14.49], [2.83, 7.24, 15.01], [4.25, 11.5, 16.33], [4.25, 9.71, 16.85], [2.83, 6.77, 16.85], [4.25, 7.92, 17.37], [2.83, 6.3, 18.69], [2.83, 10.4, 19.21], [4.25, 7.45, 19.21], [2.83, 8.61, 19.73], [4.25, 6.98, 21.05], [4.25, 11.09, 21.56], [2.83, 8.13, 21.58], [4.24, 9.3, 22.05], [2.85, 7.67, 23.45], [2.87, 5.84, 23.86], [4.24, 8.96, 23.91], [2.77, 9.96, 24.41], [7.08, 2.82, 6.93], [7.09, 1.03, 7.42], [5.67, 3.79, 7.49], [7.08, 5.09, 7.84], [5.67, 3.54, 9.33], [5.67, 1.75, 9.8], [7.08, 4.71, 9.77], [5.67, 5.85, 10.28], [7.09, 4.25, 11.62], [7.09, 2.47, 12.13], [5.67, 5.41, 12.13], [7.09, 0.68, 12.65], [5.67, 4.94, 13.97], [5.67, 3.15, 14.49], [7.09, 0.21, 14.49], [5.67, 1.36, 15.01], [7.09, 5.62, 16.33], [7.09, 3.83, 16.85], [5.67, 0.89, 16.85], [7.09, 2.04, 17.37], [5.67, 0.42, 18.69], [5.67, 4.51, 19.21], [7.09, 1.57, 19.21], [5.67, 2.73, 19.72], [7.09, 1.13, 21.05], [7.09, 5.23, 21.54], [5.67, 2.27, 21.56], [7.08, 3.45, 22.02], [5.72, 1.87, 23.46], [5.7, 0.03, 23.89], [7.12, 3.13, 23.82], [5.68, 4.13, 24.61], [7.08, 8.7, 6.93], [7.09, 6.91, 7.42], [5.67, 9.67, 7.49], [7.08, 10.97, 7.84], [5.67, 9.42, 9.33], [5.67, 7.63, 9.8], [7.08, 10.59, 9.77], [5.67, 11.73, 10.28], [7.09, 10.14, 11.62], [7.09, 8.35, 12.13], [5.67, 11.29, 12.13], [7.09, 6.56, 12.65], [5.67, 10.82, 13.97], [5.67, 9.03, 14.49], [7.09, 6.09, 14.49], [5.67, 7.24, 15.01], [7.09, 11.5, 16.33], [7.09, 9.71, 16.85], [5.67, 6.77, 16.85], [7.09, 7.92, 17.37], [5.67, 6.3, 18.69], [5.67, 10.4, 19.21], [7.09, 7.45, 19.21], [5.66, 8.61, 19.72], [7.08, 7.01, 21.05], [7.08, 11.11, 21.54], [5.66, 8.14, 21.56], [7.1, 9.33, 22.02], [5.69, 7.71, 23.42], [5.7, 5.89, 23.87], [7.06, 9.01, 23.82], [5.66, 10.0, 24.35], [4.99, 7.15, 46.85], [5.01, 2.67, 45.99], [2.34, 5.02, 45.53], [7.68, 5.04, 45.55], [5.01, 5.44, 44.95], [5.01, 0.87, 43.83], [7.66, 1.28, 43.34], [2.36, 1.29, 43.33], [5.01, 3.65, 42.91], [4.97, 10.22, 42.47], [5.03, 1.27, 40.93], [4.99, 7.71, 40.39], [6.57, 4.32, 40.02], [3.41, 4.35, 40.05], [4.99, 10.59, 39.61], [5.0, 6.02, 38.25], [3.42, 0.51, 37.83], [6.58, 0.5, 37.81], [5.01, 8.9, 37.47], [4.95, 3.58, 36.93], [5.03, 6.41, 35.4], [4.99, 1.08, 34.86], [2.31, 3.58, 34.49], [7.66, 3.61, 34.52], [4.99, 3.97, 34.08], [5.0, 11.15, 32.72], [3.42, 5.64, 32.3], [6.58, 5.63, 32.28], [5.01, 2.28, 31.94], [4.95, 8.71, 31.41], [5.08, 11.59, 29.94], [4.96, 6.34, 29.11], [6.57, 2.82, 28.68], [3.39, 3.03, 29.12], [4.94, 9.2, 28.6], [4.97, 4.52, 26.95], [7.56, 5.32, 26.99], [2.27, 5.12, 27.05], [4.68, 7.68, 26.21], [4.45, 2.01, 26.13], [0.74, 1.27, 46.85], [0.76, 8.55, 45.99], [6.59, 10.9, 45.53], [3.43, 10.92, 45.55], [0.76, 11.32, 44.95], [0.76, 6.75, 43.83], [3.41, 7.16, 43.34], [6.61, 7.17, 43.33], [0.76, 9.53, 42.91], [0.72, 4.34, 42.47], [0.78, 7.15, 40.93], [0.74, 1.83, 40.39], [2.31, 10.2, 40.02], [7.66, 10.23, 40.05], [0.74, 4.71, 39.61], [0.75, 0.14, 38.25], [7.67, 6.39, 37.83], [2.33, 6.38, 37.81], [0.76, 3.02, 37.47], [0.7, 9.46, 36.93], [0.78, 0.53, 35.4], [0.74, 6.96, 34.86], [6.57, 9.46, 34.49], [3.41, 9.49, 34.52], [0.74, 9.85, 34.08], [0.75, 5.27, 32.72], [7.67, 11.53, 32.3], [2.33, 11.51, 32.28], [0.76, 8.16, 31.94], [0.7, 2.83, 31.41], [0.7, 5.71, 29.94], [0.76, 0.46, 29.1], [2.31, 8.91, 29.09], [7.64, 8.71, 28.69], [0.77, 3.32, 28.6], [0.75, 10.4, 26.93], [3.45, 11.0, 27.06], [6.66, 11.2, 26.97], [1.01, 1.8, 26.21], [1.22, 7.88, 26.12]], "largest_force_eV_per_A": 0.045}, "run_times": ["structure search with the learned potential PET-MAD and D3 (272 atoms): 834 s on 16 vCPUs (AMD EPYC).", "r²SCAN+rVV10 potentials and edges of a bulk crystal in our DFT code, 2 runs (4 to 10 atoms): 5 s each on 16 vCPUs (AMD EPYC).", "HSE06 band edges of a bulk crystal in our DFT code, 2 runs (4 to 10 atoms): 6 to 11 s each on 16 vCPUs (AMD EPYC).", "r²SCAN+rVV10 relaxation of a slab in our DFT code, 3 runs (80 to 272 atoms): 74 to 1,817 s each on 16 vCPUs (Intel Xeon).", "r²SCAN+rVV10 single point of a slab in our DFT code, 3 runs (80 to 272 atoms): 60 to 554 s each on 16 vCPUs (Intel Xeon)."]}